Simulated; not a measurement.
{"series": "Competing phases: perovskite SrTiO₃ with 1 M for Sr and 1 Zr for Ti in 8 formula units, with its cations in a quasi-random order, stress-free", "what_changes": "M", "about": "These values are gathered from the members' own records, and the series may have further members that aren't given here. A pair of members is compared in the methods that have both. The methods disagree on it if two put it in opposite orders, each by more than any stated margin, and it's otherwise too close to tell if one is within that margin. Signs are counted likewise. A percentage is null where the mean size is within the margin. Agreement between methods doesn't show that they're right.", "quantities": [{"quantity": "its energy over the compounds into which it could split, in meV per formula unit", "methods_and_checks": ["DFT in VASP at 0 K, in small ordered cells, from structures that the learned potential PET-MAD proposed. Each functional has its own relaxations, but for HSE06, which is on the r²SCAN+rVV10 structures. For such cells it has no check against measurements. A doped cell is one arrangement in one shape of cell, either of which can decide the sign of a change."], "members": [{"member": "Ba", "r²SCAN+rVV10": 82.3, "PBEsol": 66.1, "LDA": 75.6, "HSE06": 78.3}, {"member": "Ca", "r²SCAN+rVV10": 76.9, "PBEsol": 67.1, "LDA": 78.1, "HSE06": 69.9}], "agreement": {"margin": 1.5, "all methods": {"on_each_member's_sign": {"agree": 2, "disagree": 0}, "on_each_pair's_order": {"agree": 0, "disagree": 1}}, "PBEsol against r²SCAN+rVV10": {"on_each_member's_sign": {"agree": 2, "disagree": 0}, "on_each_pair's_order": {"agree": 0, "disagree": 0, "too_close_to_tell": 1}, "mean_difference": -13.0, "mean_absolute_difference_as_percent_of_the_mean_size": 16.3, "mean_absolute_difference_in_changes_between_members_as_percent_of_their_mean_size": 118.5}, "LDA against r²SCAN+rVV10": {"on_each_member's_sign": {"agree": 2, "disagree": 0}, "on_each_pair's_order": {"agree": 0, "disagree": 1}, "mean_difference": -2.75, "mean_absolute_difference_as_percent_of_the_mean_size": 5.0, "mean_absolute_difference_in_changes_between_members_as_percent_of_their_mean_size": 146.3}, "HSE06 against r²SCAN+rVV10": {"on_each_member's_sign": {"agree": 2, "disagree": 0}, "on_each_pair's_order": {"agree": 1, "disagree": 0}, "mean_difference": -5.5, "mean_absolute_difference_as_percent_of_the_mean_size": 6.9, "mean_absolute_difference_in_changes_between_members_as_percent_of_their_mean_size": 55.6}}}]}